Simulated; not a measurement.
{"formula": "SrPt2Bi2", "space_group": "P4/nmm", "property": "plasma frequency and Fermi velocity", "method": {"name": "r²SCAN+rVV10", "program": "The DFT code and BoltzTraP2 26.3.1", "known_error": "In our tests on 28 metals, its plasma frequencies missed the measured ones by 13% in the median and were mostly too high, most of all in the magnets Fe and FeSn, at 1.7 and 2.6 times the measured."}, "notes": ["BoltzTraP2 interpolated the bands from 1365 irreducible k-points. The sums over the Fermi surface are at 300 K, without spin–orbit coupling. The plasma frequency is Drude's, unscreened. All electrons are taken to have one mean free path λ, which isn't calculated. Correlations that make electrons heavier are left out."], "caution": "The crystal's structure or ground state is in some doubt; see the notes after the results.", "structure": {"origin_choice": 2, "cell": {"a": 4.868, "c": 10.676}, "sites": [["Sr", "2c", 0.25, 0.25, 0.2339], ["Pt", "2a", 0.75, 0.25, 0], ["Pt", "2c", 0.25, 0.25, 0.6259], ["Bi", "2b", 0.75, 0.25, 0.5], ["Bi", "2c", 0.25, 0.25, 0.8772]], "relaxed_in": "r²SCAN+rVV10", "starting_structure": "a guess, made by putting other elements into another crystal's structure, and relaxing or resizing it with learned potentials"}, "values": {"plasma_frequency_eV": 3.93, "rms_fermi_velocity_1e5_m_per_s": 5.35, "resistivity_times_mean_free_path_1e-16_ohm_m2": 19.3, "lowest_plasma_frequency_eV": 2.26, "highest_plasma_frequency_eV": 4.53, "resistivity_times_mean_free_path_along_best_axis_1e-16_ohm_m2": 14.7, "resistivity_times_mean_free_path_along_worst_axis_1e-16_ohm_m2": 50.9}, "ground_state": {"method": "r²SCAN+rVV10", "program": "dft", "energy_above_hull_meV_per_atom": 50, "magnetic_order": "none"}, "notes_on_the_results": {"notes": ["The plasma frequency is 4.53 eV in the ab plane and 2.26 along c, with a root mean square of 3.93. On their own k-mesh, these sums have 0.52 states per eV and atom at the Fermi level.", "The resistivity times λ is 14.7 × 10⁻¹⁶ Ω m² in the ab plane and 50.9 along c, with a harmonic mean of 19.3.", "The remaining notes are on the crystal's structure and ground state.", "Another structure of this formula, one built by analogy with a form of SrPd₂Bi₂, in space group P2_1/m, lies 25 meV per atom below the crystal."]}, "run_times": {"this_property": ["r²SCAN+rVV10 single point with band energies, 9 runs (10 atoms, 192 k-points): from 4 s (bands at 40 k-points) to 41 s (bands at 320 k-points) on 16 vCPUs, summing to 3.1 min.", "BoltzTraP2, band interpolation and Boltzmann transport, 5 runs (10 atoms): from 5 s (5 bands, 40 irreducible k-points) to 17 s (5 bands, 1,365 irreducible k-points) on 4 vCPUs (AMD EPYC), summing to 39 s.", "Together these used 52 vCPU-minutes."]}}